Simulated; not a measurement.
{"formula": "Zr6SiAs2", "space_group": "P-62m", "property": "orbital make-up of the electronic states", "method": {"name": "r²SCAN, with Löwdin's projections of the states", "program": "our DFT code", "known_error": "In our tests on 61 crystals, our DFT code and VASP agreed within 0.05 eV on a centre and 1 point on a share nine times in ten, but another choice of orbitals often changes a share by 10 to 60% of itself, and typically moves a centre by 0.1 eV, or by 0.3 for an early metal's d and 0.7 for a metal's p."}, "notes": ["Our DFT code projects the states on free atoms' orbitals, made orthogonal by Löwdin's method, and our own script averages over energy, so counts and shares are approximate.", "A shell's centre is the mean energy of the middle 80% of its filled states, over all its element's atoms, and its marks are the means around their 10% and 90% points. Its count includes its share of the bonds, so a formally empty shell has one too.", "Energies are from the Fermi level, and states are counted down to −17 eV. A shell may have gaps between its marks, so its centre is a mean and needn't be a level. Weight in a distant band can pull a mark far out, and the centre too.", "Densities of states are of both spins, and are converged to about 5%, except beside narrow peaks and in dips. Those at the Fermi level are averaged over about 0.1 eV, so beside a steep edge they take in its tail.", "The rest of the states lies in shells that aren't named, such as most elements' outer s, or in no orbital, as between the atoms. Most metals' empty p shells aren't projected on, so their neighbours' counts and shares take in part of that weight."], "structure": {"cell": {"a": 7.3, "c": 3.871}, "sites": [["Zr", "3f", 0.406, 0, 0], ["Zr", "3g", 0.7494, 0, 0.5], ["Si", "1a", 0, 0, 0], ["As", "2d", "1/3", "2/3", 0.5]], "relaxed_in": "r²SCAN", "starting_structure": "a guess, made by putting other elements into another crystal's structure, and relaxing or resizing it with learned potentials"}, "values": {"filled_shells": {"Zr 4d": {"electrons_per_atom": 3.2, "centre_eV": -2.08, "lower_mark_eV": -5.5, "upper_mark_eV": -0.7}, "Si 3p": {"electrons_per_atom": 2.9, "centre_eV": -3.18, "lower_mark_eV": -4.6, "upper_mark_eV": -1.8}, "As 4s": {"electrons_per_atom": 1.5, "centre_eV": -11.98, "lower_mark_eV": -12.3, "upper_mark_eV": -10.9}, "As 4p": {"electrons_per_atom": 3.8, "centre_eV": -4.14, "lower_mark_eV": -5.3, "upper_mark_eV": -2.5}}, "states_at_the_fermi_level_per_eV_per_atom": 0.28, "mean_states_per_eV_per_atom_in_ranges_from_the_fermi_level": {"−1.5 to 0 eV": 0.82, "−0.3 to 0 eV": 0.27, "0 to 0.3 eV": 0.36, "0 to 1.5 eV": 0.69}, "shares_at_the_fermi_level_percent": {"Zr 4d": 88, "As 4p": 3, "Si 3p": 2, "the rest": 7}, "states_at_the_fermi_level_per_eV_per_atom_of_its_element": {"Zr 4d": 0.37, "Si 3p": 0.044, "As 4s": 0.002, "As 4p": 0.043}}, "ground_state": {"method": "r²SCAN", "program": "our DFT code", "energy_above_hull_meV_per_atom": 0, "magnetic_order": "none"}, "notes_on_the_results": {"notes": ["Within 1.5 eV of the Fermi level the density of states, per eV and atom and averaged over about 0.1 eV, is highest (1.53) at −1.45 eV. It stays above half of that from −1.73 to −0.73 eV, which reaches beyond those 1.5 eV. Within 1.5 eV of the Fermi level it is lowest (0.23) at −0.35 eV."]}, "run_times": {"this_property": ["Our DFT code, r²SCAN single point with density of states (9 atoms, 324 k-points, 2,057-point k-mesh for the density of states): 25 s on 16 vCPUs (AMD EPYC)."]}}